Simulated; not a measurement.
{"formula": "RuNb4S8", "space_group": "P6_3/mmc", "property": "orbital make-up of the electronic states", "method": {"name": "r²SCAN, with Löwdin's projections of the states", "program": "our DFT code", "known_error": "In our tests on 61 crystals, our DFT code and VASP agreed within 0.05 eV on a centre and 1 point on a share nine times in ten, but another choice of orbitals often changes a share by 10 to 60% of itself, and typically moves a centre by 0.1 eV, or by 0.3 for an early metal's d and 0.7 for a metal's p."}, "notes": ["Our DFT code projects the states on free atoms' orbitals, made orthogonal by Löwdin's method, and our own script averages over energy, so counts and shares are approximate.", "A shell's centre is the mean energy of the middle 80% of its filled states, over all its element's atoms, and its marks are the means around their 10% and 90% points. Its count includes its share of the bonds, so a formally empty shell has one too.", "Energies are from the Fermi level, and states are counted down to −12 eV, or −17 for Nb 4d and S 3p. A shell may have gaps between its marks, so its centre is a mean and needn't be a level. Weight in a distant band can pull a mark far out, and the centre too.", "Densities of states are of both spins, and are converged to about 5%, except beside narrow peaks and in dips. Those at the Fermi level are averaged over about 0.1 eV, so beside a steep edge they take in its tail.", "The rest of the states lies in shells that aren't named, such as most elements' outer s, or in no orbital, as between the atoms. Most metals' empty p shells aren't projected on, so their neighbours' counts and shares take in part of that weight."], "structure": {"cell": {"a": 6.676, "c": 11.955}, "sites": [["Ru", "2a", 0, 0, 0], ["Nb", "2b", 0, 0, 0.25], ["Nb", "6h", 0.4933, 0.9866, 0.25], ["S", "4f", "1/3", "2/3", 0.1159], ["S", "12k", 0.1657, 0.3314, 0.6204]], "relaxed_in": "r²SCAN", "starting_structure": "a guess, made by putting other elements into another crystal's structure, and relaxing or resizing it with learned potentials"}, "values": {"filled_shells": {"Ru 4d": {"electrons_per_atom": 7.0, "centre_eV": -2.69, "lower_mark_eV": -5.8, "upper_mark_eV": -0.7}, "Nb 4d": {"electrons_per_atom": 4.1, "centre_eV": null, "lower_mark_eV": null, "upper_mark_eV": -0.5}, "S 3p": {"electrons_per_atom": 4.4, "centre_eV": -3.96, "lower_mark_eV": -6.0, "upper_mark_eV": -1.8}}, "states_at_the_fermi_level_per_eV_per_atom": 0.25, "mean_states_per_eV_per_atom_in_ranges_from_the_fermi_level": {"−1.5 to 0 eV": 0.59, "−0.3 to 0 eV": 0.46, "0 to 0.3 eV": 0.17, "0 to 1.5 eV": 0.23}, "shares_at_the_fermi_level_percent": {"Nb 4d": 55, "S 3p": 26, "Ru 4d": 14, "the rest": 5}, "states_at_the_fermi_level_per_eV_per_atom_of_its_element": {"Ru 4d": 0.48, "Nb 4d": 0.46, "S 3p": 0.11}}, "ground_state": {"method": "r²SCAN", "program": "our DFT code", "energy_above_hull_meV_per_atom": 0, "magnetic_order": "none"}, "notes_on_the_results": {"notes": ["Part of Nb 4d lies far down, among the s bands, which pull its lower mark down to −9.3 eV, and can pull its centre too, which comes out at −3.19 eV, so neither is given as a value.", "Within 1.5 eV of the Fermi level the density of states, per eV and atom and averaged over about 0.1 eV, is highest (1.04) at −1.10 eV. It stays above half of that from −1.28 to −0.78 eV. Within 1.5 eV of the Fermi level it is lowest (0.14) at +1.35 eV."]}, "run_times": {"this_property": ["Our DFT code, r²SCAN single point with density of states (26 atoms, 108 k-points, 864-point k-mesh for the density of states): 39 s on 16 vCPUs (AMD EPYC)."]}}